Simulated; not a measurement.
{"subject": "Segregation of Cl to the (20-21)[1-210] symmetric tilt boundary of Ru (hcp)", "series": ["Guests at the (20-21)[1-210] symmetric tilt boundary of Ru (hcp), in which the guest changes", "Cl at the grain boundaries of Ru (hcp), in which the boundary changes", "Cl at the (20-21)[1-210] symmetric tilt boundary of hcp metals, in which the host changes"], "method": "Plane-wave PAW r²SCAN, at a cutoff of 450 eV, with no spin–orbit coupling, zero-point energy or entropy. The periodic cell has 132 sites and one guest for every 0.72 nm² of the boundary, 8.1 Å from its images. Its size is fixed, and its second boundary, whose atoms are held, is 12.5 Å away. The learned potential PET-MAD proposed forms at the boundary from 63 starts. r²SCAN relaxed 8 of those forms, mostly the likeliest to be lowest. The perfect crystal, in a cell of 96 sites, was searched likewise. The starts had the guest both on sites and in holes, and an atom that it replaces goes to the perfect crystal. A guest beside a vacancy wasn't tried, and a large one may lie lower there. Relaxations ran to 0.015 eV/Å, looser than the program's default, on 5 k-points with a Gaussian smearing of 0.25 eV. Each energy is a single point on 33 k-points, at a smearing of 0.15 eV, with a search for lower electronic states, extrapolated to no smearing. In those the program solves a few k-points and interpolates to the rest, which isn't its default, and the search's trials take a coarser mesh. The other cells' meshes are about as dense. The other methods are such single points on r²SCAN's lowest structures, scaled to their own volume of Ru: PBEsol (390 eV, lengths × 0.9954) and RPBE (390 eV, lengths × 1.0116). Neighbours are an element's atoms up to 1.25 times as far as its nearest. A segregation energy is a form's energy less that of the guest's lowest form in the perfect crystal, so a negative one means that the boundary binds it. Whether the guest would dissolve or precipitate isn't tested.", "known_errors": "In our tests on 14 cases in metals, twice the area moved the lowest segregation energy by 0.04 eV on average (6% of the mean size, and at most 0.20 eV), and the change in the work of separation by 0.05 eV on average (5% of the mean size, and at most 0.39 eV). Harder searches on other potentials found a form over 0.05 eV lower, in the bulk or at the boundary, in none of 40 random cases, and on the faces in 1 of 40.", "lab_check": "This sort missed its lab check, of segregation energies in metals. Differences between guests' enthalpies in one metal were off by 0.43 eV, or 139% of their measured size. The median of three of our higher-energy boundaries stood for a polycrystal. Ours is the lowest site's energy at 0 K, while a measurement is made hot, and averages over many sites.", "clean_boundary": {"method": "r²SCAN", "crystal": "hcp", "disorientation_deg": 30.73, "energy_J_m2": 1.03, "excess_volume_A": 0.12, "work_of_separation_J_m2": 5.5, "roomiest_hole_radius_A": 2.03, "roomiest_hole_radius_in_the_bulk_A": 1.89, "repeat_in_coincidence_cells": 1, "found_by": "A search of 1,447 trials on interatomic potentials, ranked by the learned PET-MAD, varied the grains' slide, the boundary's number of atoms and its repeat, at the crystal's composition. r²SCAN relaxed the lowest candidates, and this is the lowest of those that ended soundly, or the simplest that ties with it."}, "in_the_perfect_crystal": [{"form": "in place of Ru", "r²SCAN": {"site_without_the_guest": {"neighbours": "12 Ru at a mean 2.67 Å", "Voronoi_volume_A3": 13.5}, "guest_off_that_site_A": 0.53, "guest_to_neighbours_A": {"Ru": [2.31, 2.31, 2.31, 2.82, 2.82, 2.82, 2.82, 2.83, 2.83]}, "guest_Voronoi_volume_A3": 14.2, "largest_move_of_the_host_A": 0.08, "guest_Bader_charge_e": -0.48}}], "at_the_boundary": [{"form": "in place of Ru, 1.2 Å from the plane", "such_places_per_nm2": 8.37, "r²SCAN": {"site_without_the_guest": {"neighbours": "10 Ru at a mean 2.62 Å", "Voronoi_volume_A3": 13.9}, "guest_off_that_site_A": 0.52, "guest_to_neighbours_A": {"Ru": [2.28, 2.31, 2.31, 2.79, 2.79, 2.84, 2.84]}, "guest_Voronoi_volume_A3": 14.8, "largest_move_of_the_host_A": 0.09, "guest_Bader_charge_e": -0.5, "segregation_energy_eV": -1.48}}, {"form": "in place of Ru, 1.3 Å from the plane", "such_places_per_nm2": 8.37, "r²SCAN": {"site_without_the_guest": {"neighbours": "11 Ru at a mean 2.65 Å", "Voronoi_volume_A3": 13.9}, "guest_off_that_site_A": 0.58, "guest_to_neighbours_A": {"Ru": [2.31, 2.4, 2.4, 2.82, 2.83, 2.83, 2.84, 2.84]}, "guest_Voronoi_volume_A3": 15.0, "largest_move_of_the_host_A": 0.08, "guest_Bader_charge_e": -0.5, "segregation_energy_eV": -1.18}}, {"form": "in place of Ru, on the plane (the roomiest site)", "such_places_per_nm2": 4.18, "r²SCAN": {"site_without_the_guest": {"neighbours": "12 Ru at a mean 2.73 Å", "Voronoi_volume_A3": 14.7}, "guest_off_that_site_A": 0.57, "guest_to_neighbours_A": {"Ru": [2.4, 2.43, 2.46, 2.49, 2.75, 2.89, 2.93, 2.99]}, "guest_Voronoi_volume_A3": 15.4, "largest_move_of_the_host_A": 0.13, "guest_Bader_charge_e": -0.51, "segregation_energy_eV": -1.04}}, {"form": "in place of Ru, 1.6 Å from the plane", "such_places_per_nm2": 8.37, "r²SCAN": {"site_without_the_guest": {"neighbours": "12 Ru at a mean 2.69 Å", "Voronoi_volume_A3": 13.7}, "guest_off_that_site_A": 0.77, "guest_to_neighbours_A": {"Ru": [2.32, 2.32, 2.39, 2.39, 2.71, 2.72]}, "guest_Voronoi_volume_A3": 14.3, "largest_move_of_the_host_A": 0.14, "guest_Bader_charge_e": -0.52, "segregation_energy_eV": -0.53}}, {"form": "in place of Ru, 1.9 Å from the plane", "such_places_per_nm2": 8.37, "r²SCAN": {"site_without_the_guest": {"neighbours": "12 Ru at a mean 2.67 Å", "Voronoi_volume_A3": 13.5}, "guest_off_that_site_A": 0.63, "guest_to_neighbours_A": {"Ru": [2.32, 2.32, 2.34, 2.63, 2.64, 2.86, 2.86]}, "guest_Voronoi_volume_A3": 14.2, "largest_move_of_the_host_A": 0.17, "guest_Bader_charge_e": -0.51, "segregation_energy_eV": -0.41}}, {"form": "in place of Ru, 3.4 Å from the plane (the tightest site)", "such_places_per_nm2": 8.37, "r²SCAN": {"site_without_the_guest": {"neighbours": "12 Ru at a mean 2.66 Å", "Voronoi_volume_A3": 13.3}, "guest_off_that_site_A": 0.51, "guest_to_neighbours_A": {"Ru": [2.37, 2.37, 2.38, 2.39, 2.83, 2.84, 2.84, 2.85, 2.89]}, "guest_Voronoi_volume_A3": 13.9, "largest_move_of_the_host_A": 0.1, "guest_Bader_charge_e": -0.51, "segregation_energy_eV": -0.3}}], "lowest_form": {"segregation_energy_eV": {"r²SCAN": -1.48, "PBEsol": -1.44, "RPBE": -1.34}, "agreement": "The methods agree on the sign. In r²SCAN, PBEsol and RPBE the boundary binds the guest. They span 0.14 eV, or 9% of the largest."}, "cohesion": {"method": "The cell is parted at the weakest cut that was found for the clean boundary (others may be as weak) by 13 Å of vacuum, with a dipole correction, and relaxed. The change in the work of separation is the guest's energy on the faces less that in its lowest form at the boundary (Rice and Wang's measure), so a positive one strengthens it and a negative one embrittles it. This is ideal brittle parting, with no plasticity, and it matters only as far as the guest gathers there. r²SCAN relaxed 4 of the potential's forms on the faces.", "lab_check": "This sort passed its lab check, of the sign of a guest's effect on cohesion in metals. Most of those measurements are loose, and the size of the change is unchecked.", "doubts": ["Some of these results are doubtful; see the notes after them."], "with_the_guest_in_its_lowest_form_on_or_just_under_either_face": {"form": "added, 1.8 Å beyond the outermost plane of a face", "r²SCAN": {"guest_to_neighbours_A": {"Ru": [2.43, 2.48, 2.48]}, "largest_move_of_the_host_A": 0.06, "guest_Bader_charge_e": -0.5, "change_in_work_function_eV": -0.02, "segregation_energy_eV": -6.55}, "change_in_work_of_separation_eV_per_guest": {"r²SCAN": -5.07, "PBEsol": -4.87, "RPBE": -4.88}, "at_this_coverage": {"r²SCAN": {"J_m2": -1.13, "percent_of_the_clean_work": -20.6}}, "agreement": "The methods agree on the sign. In r²SCAN, PBEsol and RPBE it lowers the work of separation of the boundary. They span 0.20 eV, or 4% of the largest."}, "with_the_guest_left_where_that_cut_finds_it": {"form": "1.7 Å beyond the outermost plane of a face, with one Ru site left empty 2.2 Å away", "r²SCAN": {"site_without_the_guest": {"neighbours": "8 Ru at a mean 2.63 Å"}, "guest_off_that_site_A": 2.25, "guest_to_neighbours_A": {"Ru": [2.39, 2.39]}, "largest_move_of_the_host_A": 0.08, "guest_Bader_charge_e": -0.51, "change_in_work_function_eV": 0.08, "segregation_energy_eV": -5.56}, "change_in_work_of_separation_eV_per_guest": {"r²SCAN": -4.08, "PBEsol": -3.72, "RPBE": -3.99}, "at_this_coverage": {"r²SCAN": {"J_m2": -0.91, "percent_of_the_clean_work": -16.6}}, "agreement": "The methods agree on the sign. In r²SCAN, PBEsol and RPBE it lowers the work of this parting, which isn't the easiest. They span 0.36 eV, or 9% of the largest."}, "notes_on_the_results": {"doubts": ["In r²SCAN, on the faces, the cell without the guest is magnetic, which may be an artefact."]}}, "structure": {"about": "The lowest form at the boundary, relaxed in r²SCAN, in Å, from the guest outwards. The boundary is normal to z.", "cell": [[8.112, 0.0, 0.0], [-4.056, 8.84, 0.0], [0.0, 0.0, 25.071]], "atoms": "Cl 0.00 0.00 0.00; Ru 0.00 0.52 2.22; Ru 1.40 -1.81 -0.32; Ru -1.41 -1.81 -0.32; Ru 1.38 -0.13 -2.42; Ru -1.39 -0.13 -2.42; Ru 2.79 0.51 -0.18; Ru -2.79 0.51 -0.18; Ru -1.36 2.37 -1.35; Ru 1.35 2.37 -1.35; Ru 0.00 2.96 1.03; Ru 1.35 -1.76 2.35; Ru -1.36 -1.76 2.35; Ru 0.00 -2.39 -2.52; Ru 2.70 0.49 2.17; Ru -2.70 0.49 2.17; Ru 0.00 -3.63 1.01; Ru 0.00 1.72 -3.63; Ru 2.70 2.94 1.00; Ru -2.71 2.94 1.00; Ru 1.36 2.37 3.38; Ru -1.36 2.37 3.38; Ru 2.71 -2.41 -2.53; Ru -2.72 -2.42 -2.53; Ru 4.05 -1.77 -0.33; Ru 1.35 -0.10 4.39; Ru -1.35 -0.10 4.39; Ru -1.36 -4.25 -1.20; Ru 1.36 -4.26 -1.21; Ru 2.71 -3.63 1.02; Ru 0.00 -0.75 -4.62; Ru 4.06 -0.13 -2.41; Ru 2.70 1.74 -3.67; Ru -2.71 1.74 -3.67; Ru -4.06 2.37 -1.39; Ru 4.05 -1.75 2.34; Ru 0.00 -2.39 4.53; Ru -2.69 -0.75 -4.60; Ru 2.69 -0.75 -4.60; Ru -1.35 3.97 -3.47; Ru 1.35 3.97 -3.47; Ru 1.35 -4.25 3.22; Ru -1.35 -4.25 3.22; Ru -4.06 2.35 3.38; Ru 2.70 -2.38 4.53; Ru -2.70 -2.38 4.53; Ru 1.35 -3.01 -4.80; Ru -1.36 -3.01 -4.80; Ru 0.00 1.75 5.67; Ru 4.06 -0.11 4.40; Ru 4.06 -4.27 -1.18; Ru 1.35 1.11 -5.92; Ru -1.35 1.11 -5.92; Ru 2.70 1.74 5.67; Ru -2.71 1.74 5.67; Ru 5.40 -3.63 1.02; Ru 0.00 3.37 -5.72; Ru 0.00 -0.75 6.62; Ru -4.06 3.98 -3.48; Ru 4.06 -4.24 3.22; Ru 1.35 4.00 5.49; Ru -1.35 4.00 5.49; Ru 4.05 -3.02 -4.80; Ru 1.36 -1.38 -6.87; Ru -1.36 -1.38 -6.87; Ru -2.70 3.37 -5.73; Ru -2.71 -0.75 6.63; Ru 2.71 -0.75 6.63; Ru -4.06 1.11 -5.92; Ru 1.35 -3.00 6.81; Ru -1.35 -3.00 6.81; Ru -4.06 3.99 5.49; Ru 0.00 -3.63 -7.05; Ru 4.06 -1.38 -6.87; Ru 1.35 1.12 7.93; Ru -1.35 1.12 7.93; Ru 0.00 0.47 -8.14; Ru 2.70 -3.63 -7.05; Ru 0.00 3.38 7.74; Ru 4.05 -3.00 6.82; Ru -5.41 3.37 -5.73; Ru -1.35 2.75 -8.01; Ru 1.35 2.75 -8.01; Ru -2.71 0.47 -8.14; Ru 2.70 0.47 -8.14; Ru -2.70 3.38 7.74; Ru -4.06 1.12 7.93; Ru -1.35 -1.37 8.88; Ru 1.35 -1.37 8.88; Ru 0.00 -1.99 -9.16; Ru -4.06 2.76 -8.01; Ru 5.40 -3.63 -7.05; Ru -2.70 -1.99 -9.16; Ru 0.00 -3.62 9.06; Ru 2.70 -1.99 -9.16; Ru 4.06 -1.37 8.88; Ru -5.41 3.38 7.74; Ru 2.70 -3.62 9.06; Ru 0.00 0.48 10.15; Ru 1.35 -4.24 -9.33; Ru -1.35 -4.24 -9.33; Ru 0.00 2.11 -10.20; Ru 1.35 -0.13 -10.35; Ru -1.35 -0.13 -10.35; Ru 1.35 2.76 10.02; Ru -1.35 2.76 10.02; Ru 2.70 0.48 10.15; Ru -2.70 0.48 10.15; Ru 2.70 2.11 -10.20; Ru -2.70 2.11 -10.20; Ru 4.05 -4.24 -9.33; Ru 4.06 -0.13 -10.35; Ru 5.41 -3.62 9.06; Ru -4.06 2.76 10.02; Ru 0.00 -1.99 11.17; Ru 2.70 -1.99 11.17; Ru -2.70 -1.99 11.18; Ru 1.35 -2.59 -11.53; Ru -1.35 -2.59 -11.53; Ru 1.35 -4.23 11.34; Ru -1.35 -4.23 11.34; Ru 1.35 3.98 -11.53; Ru -1.35 3.98 -11.53; Ru 0.00 2.11 12.21; Ru 1.35 -0.13 12.37; Ru -1.35 -0.13 12.37; Ru 4.06 -2.59 -11.53; Ru 2.70 2.11 12.21; Ru -2.70 2.11 12.21; Ru 4.05 -4.23 11.34; Ru -4.06 3.98 -11.53; Ru 4.06 -0.13 12.37"}, "run_times": ["relaxations with the learned potential PET-MAD, which propose the guest's sites, 3 runs (96 to 132 atoms): 72 to 295 s each on 16 vCPUs (AMD EPYC, Intel Xeon).", "r²SCAN relaxation, 14 runs (96 to 133 atoms): 79 to 1,262 s each on 8 vCPUs (AMD EPYC, Intel Xeon).", "r²SCAN single point, with a search for lower electronic states, in the DFT code, 2 runs (96 atoms): 659 to 835 s each on 8 vCPUs (AMD EPYC).", "PBEsol stresses of the perfect crystal, for its lattice, in the DFT code (2 atoms): 13 s on 16 vCPUs (AMD EPYC).", "PBEsol single point, with a search for lower electronic states, in the DFT code, 2 runs (96 atoms): 377 to 493 s each on 8 vCPUs (AMD EPYC).", "RPBE stresses of the perfect crystal, for its lattice, in the DFT code (2 atoms): 13 s on 16 vCPUs (AMD EPYC).", "RPBE single point, with a search for lower electronic states, in the DFT code, 2 runs (96 atoms): 423 to 478 s each on 8 vCPUs (AMD EPYC).", "r²SCAN single point, with a search for lower electronic states, in the DFT code, 7 runs (132 atoms): 837 to 1,621 s each on 16 vCPUs (AMD EPYC, Intel Xeon).", "PBEsol single point, with a search for lower electronic states, in the DFT code, 2 runs (132 atoms): 484 to 1,471 s each on 16 vCPUs (AMD EPYC, Intel Xeon).", "RPBE single point, with a search for lower electronic states, in the DFT code, 2 runs (132 atoms): 627 to 787 s each on 16 vCPUs (AMD EPYC, Intel Xeon).", "r²SCAN relaxation, 5 runs (132 to 133 atoms): 428 to 1,018 s each on 16 vCPUs (AMD EPYC, AMD EPYC 9755, Intel Xeon).", "r²SCAN relaxation (132 atoms): 21 s on one H100.", "r²SCAN single point, with a search for lower electronic states, in the DFT code, in which at least one calculation stopped for want of memory (132 atoms): 4,248 s on 16 vCPUs (AMD EPYC).", "r²SCAN single point, with a search for lower electronic states, in the DFT code (132 atoms): 178 s on one H200.", "r²SCAN single point, with a search for lower electronic states, in the DFT code, 3 runs (132 to 133 atoms): 144 to 266 s each on one H100.", "PBEsol single point, with a search for lower electronic states, in the DFT code, 2 runs (132 to 133 atoms): 34 s each on one H100.", "PBEsol single point, with a search for lower electronic states, in the DFT code (132 atoms): 34 s on one H200.", "RPBE single point, with a search for lower electronic states, in the DFT code, 2 runs (132 to 133 atoms): 37 to 42 s each on one H100.", "RPBE single point, with a search for lower electronic states, in the DFT code (132 atoms): 39 s on one H200."]}